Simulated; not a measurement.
{"reaction": "IrCl(CO)3 + HI → IrI(CO)3 + HCl", "what": "Protolysis in the gas: the I of HI takes the place of Cl on Ir, and that leaves with its H.", "about": "One reaction of two uncharged molecules in the gas. The first is a precursor for atomic layer or chemical vapour deposition, a fragment of one or the product of its earlier exchanges, and the other a co-reactant, etchant, by-product or radical that it may meet. Such reactions run where doses overlap, and are only analogues of those on a surface. The reaction was listed by rule, so the same pair may react faster in another way, and its molecules may never have been made. Each is taken as a monomer, though some, such as BH3 and many of Al's, dimerise. Formulas show which atoms are joined, and no multiple bonds.", "method": {"program": "PySCF 2.15.1, in Gaussian basis sets with density fitting. Elements beyond Kr have scalar-relativistic core potentials, and lighter ones no relativity.", "search": "The learned potential OrbMol-v2 searched each molecule's shapes, conformers and spins. It sought the path from random guesses with the bonds half made, and by drawing the free molecules together, and followed each saddle down on both sides. Isomers of one complex are taken to interconvert freely.", "structures": "The lowest few forms of each molecule and the lowest path's saddles were relaxed in ωB97X-D3(BJ), in def2-TZVP with def2-SVP on C and H. So were that path's intermediates, and the reactants' complex and the deepest one where the potential binds them by over 34 kJ/mol, in one whole spin. That functional also gave the harmonic vibrations (by finite differences), the dipoles, the Mayer bond orders and the Hirshfeld charges, whose free atoms are spherical, spin-restricted Hartree–Fock ones.", "energies": "Single points on those structures in def2-TZVPD, with no counterpoise correction. ωB97M-V is the main method, and each molecule has the spin that is lowest in it. Open shells are unrestricted, and so is a singlet saddle, pair's complex or molecule with a partly filled d shell, where ωB97X-D3(BJ) finds that lower. Those states were tested for stability only in that functional, from which the others start. The d⁰ molecules of Cr, Ru and Os were tested too, unless a doubt says otherwise, but are taken as open shells only where all four functionals prefer that by 8 kJ/mol or more, since exact exchange favours it. Other singlet molecules are restricted and untested. r²SCAN has no exact exchange, and usually puts barriers too low. Spin–orbit coupling is left out, but for the levels of free O, OH and halogen atoms, which are from separate first-order PBE0 runs in our DFT code.", "CCSD(T)": "On restricted Hartree–Fock orbitals with a frozen core, in def2-TZVPP, plus MP2's change on going to def2-QZVPP. It isn't extrapolated to a complete basis. Transition metals' outer s and p shells, and the d shells of Ga to Br and In to I, are correlated in these valence bases with no counterpoise correction, which overbinds their saddles and complexes (by up to 26 kJ/mol, or 39%, in a few tests in MP2).", "thermal_terms": "Ideal gases at 1 bar, of rigid rotors with unscaled harmonic vibrations, each in one conformer. The entropy of modes under about 100 cm⁻¹ is damped by Grimme's formula. All the methods share these terms.", "rates": "Transition-state theory from the free reactants over each saddle, with Eckart's tunnelling. That is in series with their meeting, as hard spheres 5 Å across, and with the products' parting, by detailed balance with such a meeting (or for a single product, with its falling apart at kT/h). They're forward rates, in the limit of high pressure, with any complex in a steady state. An error of 10 kJ/mol changes one eightfold at 300 °C. The shared entropies' error can be tenfold too, and isn't in the spread."}, "known_errors": ["Against measurements on small molecules, ωB97M-V missed three of our five marks. Its reaction enthalpies are off by 7 kJ/mol on average (8%) in 27 cases with no transition metal, which passed, and by 20 (24%) in 14 with one, which missed. Its 16 rates of abstraction are off threefold on average, which passed. Its 12 other rates are off twentyfold, and their changes between like cases by 106%, which missed. The worst are its only two of transition metals: Ti(NMe2)4 with NH3 is ten million times too slow, for no known reason, and Fe(CO)4 with H2, which changes spin, 20,000 times too fast. Its 20 activation energies are off by 7 kJ/mol (42%), which missed. In that order CCSD(T), which lacks that Ti case, is off by 6%, 16%, elevenfold, eightfold and 21%. Four more cases have no calculated rate. Nearly all the rates are of silanes and germanes, and none is of Mo, W, Ru, Rh or Ir, nor of an exchange between centres, a silylation, an addition to an oxo or a transfer of O.", "In 47 random cases with a rate, most of them small, a separate search from other random starts gave one over ten times higher in 1 (2%), by 300,000 times, and over ten times lower in 2.", "DFT refines only the potential's lowest saddle for a stage, unless that fails. "], "molecules": {"IrCl(CO)3": {"spin": "singlet", "reacting_bonds": ["Ir–Cl 2.33 Å, order 0.75"], "charges_e": ["Ir -0.00"], "dipole_D": 2.78, "symmetry_number": 2}, "HI": {"spin": "singlet", "reacting_bonds": ["H–I 1.61 Å, order 0.99"], "dipole_D": 0.51, "symmetry_number": 1}, "IrI(CO)3": {"spin": "singlet", "reacting_bonds": ["Ir–I 2.62 Å, order 0.75"], "charges_e": ["Ir -0.04"], "dipole_D": 2.47, "symmetry_number": 2}, "HCl": {"spin": "singlet", "reacting_bonds": ["H–Cl 1.28 Å, order 0.99"], "dipole_D": 1.26, "symmetry_number": 1}}, "reaction_enthalpy_at_298_K_kJ_mol": {"ωB97M-V": -33.5, "PW6B95-D3(BJ)": -36.5, "PBE0-D3(BJ)": -38.4, "r²SCAN-D4": -32.8, "CCSD(T)": -40.7, "range": "7.9 kJ/mol, 22% of their mean size", "signs": "agree"}, "of_which_zero_point_kJ_mol": 2.2, "reaction_entropy_at_298_K_J_mol_K": -5.2, "ωB97M-V_reaction_free_energy_at_1_bar_kJ_mol": {"100 °C": -31.5, "200 °C": -30.7, "300 °C": -30.0, "400 °C": -29.2}, "paths": [{"whole_spin": "singlet", "tries": 192, "path": "The lowest found. A lower one may exist.", "stages": [{"saddle_between": "the reactants' complex and the products' complex, by descents in DFT", "imaginary_mode_cm-1": "382i", "enthalpy_over_the_free_reactants_at_298_K_kJ_mol": {"ωB97M-V": 23.8, "PW6B95-D3(BJ)": 19.4, "PBE0-D3(BJ)": 2.7, "r²SCAN-D4": 0.6, "CCSD(T)": 19.4, "range": "23.2 kJ/mol, 176% of their mean size", "signs": "too near zero to tell"}, "of_which_zero_point_kJ_mol": -2.2, "entropy_at_298_K_J_mol_K": -148.6, "parting": ["Ir–Cl 2.46 Å, order 0.49", "H–I 1.98 Å, order 0.42"], "forming": ["Ir–I 2.80 Å, order 0.41", "H–Cl 1.49 Å, order 0.54"], "charge_on_the_first_reactants_atoms_e": 0.12, "structure_Å": "Ir 0.00 0.00 0.00; C 0.67 -1.32 -1.25; O 1.12 -2.07 -1.98; C 0.33 1.25 1.44; O 0.59 1.99 2.27; C -0.48 -1.33 1.21; O -0.81 -2.14 1.94; Cl 0.67 1.75 -1.59; I -2.45 0.82 -1.09; H -0.81 1.71 -1.74"}]}], "rates": {"°C": [100, 200, 300, 400], "log10_rate_constant_cm3_per_molecule_and_s": {"ωB97M-V": [-17.5, -16.7, -16.1, -15.7], "PW6B95-D3(BJ)": [-16.9, -16.2, -15.7, -15.3], "PBE0-D3(BJ)": [-14.6, -14.3, -14.2, -14.0], "r²SCAN-D4": [-14.3, -14.1, -14.0, -13.8], "CCSD(T)": [-16.9, -16.2, -15.7, -15.3], "range": [3.2, 2.6, 2.1, 1.9]}, "ωB97M-V_log10_chance_per_collision": [-7.9, -7.1, -6.5, -6.1], "ωB97M-V_limited_at_300_°C_by": "a saddle", "ωB97M-V_tunnelling_factor_at_the_highest_saddle": [1.1, 1.1, 1.0, 1.0]}, "run_times": ["search over shapes, conformers and spins, with the learned potential OrbMol-v2, 4 runs (2 to 8 atoms): 7 to 35 s each on 4 vCPUs (AMD EPYC, Intel Xeon).", "ωB97X-D3(BJ) relaxations and vibrations, and single points in four functionals, in PySCF, 2 runs (8 atoms): 2,636 to 3,676 s each on 16 vCPUs (AMD EPYC, Intel Xeon).", "ωB97X-D3(BJ) relaxations and vibrations, and single points in four functionals, in PySCF, 2 runs (2 atoms): 8 to 11 s each on 4 vCPUs (AMD EPYC).", "search for a reaction's path, with the learned potential OrbMol-v2, 2 runs (10 atoms): 237 to 415 s each on 16 vCPUs (AMD EPYC).", "ωB97X-D3(BJ) saddle search and vibrations, and single points in four functionals, in PySCF (10 atoms): 2,681 s on 8 vCPUs (AMD EPYC).", "CCSD(T) in a triple-zeta basis, and MP2 in that and a quadruple-zeta one, in PySCF (10 atoms): 3,422 s on 32 vCPUs (Intel Xeon).", "CCSD(T) in a triple-zeta basis, and MP2 in that and a quadruple-zeta one, in PySCF, 2 runs (8 atoms): 1,254 to 2,208 s each on 16 vCPUs (AMD EPYC).", "CCSD(T) in a triple-zeta basis, and MP2 in that and a quadruple-zeta one, in PySCF, 2 runs (2 atoms): 4 to 5 s each on 4 vCPUs (AMD EPYC)."]}